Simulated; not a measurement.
{"material": "F-43m GaSb(100) on P6₃cm YInO₃(10-10)", "family": "junctions of semiconductors and insulators", "design": {"substrate": "YInO3", "film": "GaSb", "fit": 1}, "method": "One abrupt interface between two stoichiometric slabs in vacuum, at 0 K, with the film strained to the substrate. Indices are on the axes of each space group's standard setting. Each crystal was relaxed beforehand in r²SCAN+rVV10 in VASP. The learned potential PET-MAD ranked its faces and endings, and with D3 chose the arrangement, and but for magnetic metals and some other magnets set the film's thinning and inner displacements and each slab's far face, which DFT holds as they are. r²SCAN+rVV10 in our DFT code (PAW, 480 eV, dipole correction) relaxed up to 6 Å on each side of the interface, and the same atoms of each slab alone, for up to three pairs of endings. The values are those of the pair with the highest work of separation less the cost of its two cuts, which is the potential's less what the bare slabs gain in DFT. Band edges are those of the unstrained bulk crystals in HSE06, plus any spin–orbit shift from r²SCAN in VASP, lined up by the atoms' potentials in each slab's middle, and followed to the interface along any field there.", "check_against_measurements": {"summary": "The valence offsets were compared with published measurements on 103 pairs, whatever face was measured, and the conduction offsets on 40, many of them derived from measured gaps. They were 0.91 and 0.93 eV off (root mean square). Half of the valence offsets were within 0.38 eV, but 19 missed by over 1 eV, and the worst by 3.9 eV. Sorted afterwards, those with a face that is said to be made neutral by a partly filled plane, or with a warning of a field, did no better than predicting no change, and those with a gap of over 6 eV were about 1.2 eV off. The work and the dipole are unchecked. About a fifth of the library was added after this comparison: most of its magnets, ordered alloys and semimetals, every crystal of over 24 atoms, and those with Pr, Nd or a noble gas.", "properties": {"valence offset": {"bar": "missed, with a mean error in a change of 0.92 eV, against a bar of 0.35 and 1.76 for predicting no change", "least_change_taken_as_resolved": "0.95 eV"}, "conduction offset": {"bar": "missed, with a mean error in a change of 0.70 eV, against a bar of 0.35 and 1.42 for predicting no change", "least_change_taken_as_resolved": "0.95 eV"}}}, "known_limit": "Our DFT code often warns that a k-mesh, which is shifted off Γ, lacks the crystal's symmetry. For 107 bulk crystals with that warning, the HSE06 gaps were within 0.1 eV of VASP's. Its effect on the slabs is untested.", "warnings": ["Only those faces of YInO₃ that have small cells were tried, so it may have one of lower energy.", "Nothing tests how far the two crystals would react in time, or whether this interface could be grown. Other faces, endings or oxygen contents can give very different values."], "caution": "Some of these results are doubtful; see the notes after them.", "substrate": {"formula": "YInO3", "space_group": "P6_3cm", "lattice_lengths_A": [6.275, 6.275, 12.263], "face": "(10-10)", "cells_in_the_ending": 1, "outer_planes_before_relaxing": "Y₂In₂O₄, O₂ at 0.3 Å, Y₂In₂O₄ at 1.9 Å, O₂ at 2.1 Å", "on_the_relaxed_bare_face": "each element's outermost atom lies at a depth of 0.0 Å for O, 0.2 Å for In and 0.3 Å for Y", "hse06_gap_eV": 3.57, "r2scan_rvv10_gap_without_spin_orbit_coupling_eV": 2.59, "spin_orbit_coupling_included": true, "bare_ionisation_energy_eV": 6.43, "bare_electron_affinity_eV": 2.86}, "film": {"formula": "GaSb", "space_group": "F-43m", "lattice_lengths_A": [6.11, 6.11, 6.11], "face": "(100)", "cells_in_the_ending": 2, "outer_planes_before_relaxing": "Ga, Sb₂ at 1.5 Å", "on_the_relaxed_bare_face": "each element's outermost atom lies at a depth of 0.0 Å for Ga and 0.1 Å for Sb", "note": "The lattice lengths are the unstrained crystal's, and the bare levels the strained film's.", "hse06_gap_eV": 0.61, "r2scan_rvv10_gap_without_spin_orbit_coupling_eV": 0.49, "spin_orbit_coupling_included": true, "bare_ionisation_energy_eV": 4.39, "bare_electron_affinity_eV": 3.78}, "fit": "4 cells of GaSb(100) on 1 of YInO₃(10-10), with [010] along [1-210], in 77.0 Å² and 184 atoms; the film is strained by +2.7% and +0.4% in the plane and −1.3% along its normal", "values": {"valence_offset_eV": 3.35, "conduction_offset_eV": 0.39, "work_of_separation_J_per_m2": 1.21, "shortest_distance_across_A": 1.89, "interface_dipole_eV": 1.31, "alignment": "staggered (type II), with the lower conduction edge in YInO₃ and the higher valence edge in GaSb"}, "standard_errors": {"work_of_separation_J_per_m2": 0.01, "valence_offset_eV": 0.2, "conduction_offset_eV": 0.2, "interface_dipole_eV": 0.2, "shortest_distance_across_A": 0.02}, "definitions": {"valence_offset_eV": "The film's valence edge less the substrate's.", "conduction_offset_eV": "The film's conduction edge less the substrate's.", "work_of_separation_J_per_m2": "The energy to part the interface into two relaxed slabs, with the film still strained.", "shortest_distance_across_A": "The shortest distance between an atom of the substrate and one of the film.", "interface_dipole_eV": "How far joining raises the film's levels against the substrate's, from where a common vacuum level puts them.", "standard_errors": "Rough allowances for tied endings, a field in a slab, charge in r²SCAN's bands or a semimetal's gap on the k-mesh. They aren't statistical, and leave out the method's own error."}, "search": ["the learned potential PET-MAD, with D3's dispersion, relaxed 48 placings of 6 pairs of endings, and has a work of separation of 1.22 J/m² for this one", "YInO₃ ends, before relaxing and in one cell of its face, in Y₂In₂O₄, O₂ at 0.3 Å, Y₂In₂O₄ at 1.9 Å, O₂ at 2.1 Å", "GaSb(100) is made neutral by a partly filled outer plane, and ends, before relaxing and in 2 cells of its face, in Ga, Sb₂ at 1.5 Å"], "other_endings": ["in the same DFT with YInO₃ ending in Y₂In₂O₄, O₂ at 0.3 Å, Y₂In₂O₆ at 2.0 Å, which ranks 0.01 J/m² behind: valence offset +3.32 eV, conduction offset +0.36 eV, dipole +1.25 eV and work of separation 1.19 J/m², with a bare ionisation energy of 6.46 eV for YInO₃ and Ga–O nearest across (its joined cell's furthest atom, of Ga, moved 0.81 Å; less sure, for a rearranged bare slab)", "in the same DFT with YInO₃ ending in Y₂In₂O₆, Y₂In₂O₄ at 1.8 Å, O₂ at 2.0 Å, which ranks 0.01 J/m² behind: valence offset +3.32 eV, conduction offset +0.36 eV, dipole +1.28 eV and work of separation 1.19 J/m², with a bare ionisation energy of 6.43 eV for YInO₃ and Ga–O nearest across (its joined cell's furthest atom, of Ga, moved 0.81 Å; less sure, for a rearranged bare slab)", "another pair of endings ties with the first, in this ranking or in the potential's alone, so its values could have come first"], "bonding": "shortest distance across 1.89 Å (Ga–O, the film's atom first); contacts within 1.17 times their covalent radii and 0.7 Å of both atoms' shortest: Ga–O 5.2 per nm² at 1.89–2.06 Å, Sb–In 2.6 per nm² at 2.77–2.94 Å, Sb–Y 2.6 per nm² at 3.12–3.14 Å", "structure": {"cell_A": [[6.275, 0.0, 0.0], [0.0, 12.263, 0.0], [0.0, 0.0, 57.6]], "symbols": "Y Y In In O O O O O O O O Y Y In In O O O O O O In In Y Y O O O O Y Y In In O O O O O O O O Y Y In In O O O O O O Y Y In In O O O O Y Y In In O O O O O O O O Y Y In In O O O O O O Y Y In In O O O O Y Y In In O O O O O O O O Y Y In In O O O O O O Y Y In In O O O O Ga Sb Sb Ga Ga Sb Sb Ga Ga Sb Sb Ga Ga Sb Sb Ga Ga Sb Sb Ga Ga Sb Sb Ga Ga Sb Sb Ga Ga Sb Sb Ga Ga Sb Sb Ga Ga Sb Sb Ga Ga Sb Sb Ga Ga Sb Sb Ga Ga Sb Sb Ga Ga Sb Sb Ga Ga Sb Sb Ga Ga Sb Sb Ga", "substrate_atoms": 120, "positions_from_the_learned_potential_A": [[6.24, 0.17, 7.06], [0.04, 6.31, 7.06], [4.46, 9.05, 6.95], [1.82, 2.92, 6.95], [0.23, 8.56, 6.8], [6.05, 2.43, 6.81], [4.51, 11.07, 6.79], [1.76, 4.94, 6.79], [4.14, 7.05, 6.95], [2.14, 0.91, 6.95], [0.96, 11.14, 8.5], [5.32, 5.01, 8.51], [3.13, 11.89, 8.58], [3.15, 5.76, 8.58], [1.12, 9.03, 8.61], [5.15, 2.9, 8.61], [3.18, 9.42, 8.65], [3.09, 3.29, 8.65], [1.16, 6.92, 8.85], [5.11, 0.79, 8.85], [2.01, 0.81, 10.3], [4.27, 6.94, 10.3], [2.07, 2.88, 10.47], [4.2, 9.01, 10.47], [6.27, 5.73, 10.5], [0.0, 11.86, 10.5], [6.24, 3.22, 10.43], [0.04, 9.35, 10.43], [2.17, 4.97, 10.62], [4.1, 11.11, 10.62], [3.14, 0.06, 12.27], [3.14, 6.19, 12.27], [1.05, 9.01, 12.27], [5.23, 2.88, 12.27], [3.14, 8.61, 12.27], [3.14, 2.48, 12.27], [1.22, 11.11, 12.27], [5.06, 4.98, 12.27], [0.86, 6.93, 12.27], [5.41, 0.8, 12.27], [4.1, 11.11, 13.93], [2.18, 4.98, 13.93], [6.28, 11.89, 14.08], [6.28, 5.76, 14.08], [4.18, 9.01, 14.08], [2.09, 2.88, 14.08], [6.28, 9.36, 14.08], [6.28, 3.23, 14.08], [4.28, 6.93, 14.24], [2.0, 0.8, 14.24], [5.14, 0.8, 15.74], [1.14, 6.93, 15.74], [3.14, 5.76, 15.9], [3.14, 11.89, 15.9], [5.23, 2.88, 15.9], [1.05, 9.01, 15.9], [3.14, 3.23, 15.9], [3.14, 9.36, 15.9], [5.32, 4.98, 16.05], [0.96, 11.11, 16.05], [6.28, 0.06, 17.71], [6.28, 6.19, 17.71], [4.18, 9.01, 17.71], [2.09, 2.88, 17.71], [6.28, 8.61, 17.71], [6.28, 2.48, 17.71], [4.36, 11.11, 17.71], [1.92, 4.98, 17.71], [4.0, 6.93, 17.71], [2.28, 0.8, 17.71], [0.96, 11.11, 19.37], [5.32, 4.98, 19.37], [3.14, 11.89, 19.52], [3.14, 5.76, 19.52], [1.05, 9.01, 19.52], [5.23, 2.88, 19.52], [3.14, 9.36, 19.52], [3.14, 3.23, 19.52], [1.14, 6.93, 19.68], [5.14, 0.8, 19.68], [2.0, 0.8, 21.17], [4.28, 6.93, 21.17], [0.0, 5.76, 21.33], [0.0, 11.89, 21.33], [2.09, 2.88, 21.33], [4.18, 9.01, 21.33], [0.0, 3.23, 21.33], [0.0, 9.36, 21.33], [2.18, 4.98, 21.48], [4.1, 11.11, 21.48], [3.14, 0.09, 23.08], [3.13, 6.21, 23.08], [1.04, 9.02, 23.16], [5.23, 2.9, 23.19], [3.14, 8.62, 23.14], [3.13, 2.49, 23.15], [1.22, 11.11, 23.16], [5.07, 4.98, 23.18], [0.85, 6.95, 23.16], [5.43, 0.84, 23.15], [4.15, 11.13, 24.71], [2.13, 5.0, 24.72], [6.26, 11.88, 24.88], [0.03, 5.76, 24.92], [4.17, 8.98, 24.97], [2.07, 2.87, 24.96], [6.26, 9.31, 25.01], [6.23, 3.19, 25.12], [4.29, 6.88, 25.1], [2.01, 0.76, 25.14], [5.12, 0.65, 26.79], [1.28, 6.89, 26.64], [3.22, 5.65, 26.55], [3.12, 11.73, 26.55], [5.21, 2.91, 27.0], [0.95, 9.02, 26.91], [3.3, 3.41, 26.5], [2.93, 9.5, 26.52], [5.46, 5.17, 27.13], [0.83, 11.2, 26.92], [3.93, 9.88, 50.81], [2.15, 1.99, 50.72], [5.71, 11.63, 50.72], [0.79, 9.87, 49.14], [3.92, 0.67, 49.13], [5.49, 2.21, 47.58], [2.36, 11.39, 47.58], [3.92, 3.74, 46.08], [0.79, 0.67, 46.08], [2.35, 2.2, 44.58], [5.49, 11.4, 44.58], [0.79, 3.74, 43.07], [3.92, 0.67, 43.07], [5.49, 2.2, 41.56], [2.35, 11.4, 41.56], [3.92, 9.87, 40.06], [0.79, 0.67, 40.06], [2.35, 2.2, 38.55], [5.49, 11.4, 38.55], [0.79, 3.74, 37.04], [3.92, 0.67, 37.04], [5.49, 2.2, 35.54], [2.35, 11.4, 35.54], [3.92, 9.87, 34.03], [0.79, 0.67, 34.03], [2.34, 2.22, 32.62], [5.51, 11.37, 32.51], [0.76, 9.79, 30.91], [3.8, 0.63, 31.13], [5.46, 2.2, 29.69], [2.46, 11.33, 29.59], [0.17, 0.15, 28.2], [3.93, 3.74, 50.81], [2.15, 8.12, 50.72], [5.71, 5.5, 50.72], [0.79, 3.74, 49.14], [3.92, 6.8, 49.13], [5.49, 8.34, 47.58], [2.36, 5.26, 47.58], [3.92, 9.87, 46.08], [0.79, 6.8, 46.08], [2.35, 8.33, 44.58], [5.49, 5.27, 44.58], [0.79, 9.87, 43.07], [3.92, 6.8, 43.07], [5.49, 8.33, 41.56], [2.35, 5.27, 41.56], [3.92, 3.74, 40.06], [0.79, 6.8, 40.06], [2.35, 8.33, 38.55], [5.49, 5.27, 38.55], [0.79, 9.87, 37.04], [3.92, 6.8, 37.04], [5.49, 8.33, 35.54], [2.35, 5.27, 35.54], [3.92, 3.74, 34.03], [0.79, 6.8, 34.03], [2.35, 8.34, 32.5], [5.45, 5.32, 32.49], [0.8, 3.73, 31.12], [3.78, 6.77, 30.89], [5.39, 8.47, 29.21], [2.4, 4.98, 29.5], [0.34, 6.21, 28.23]], "relaxed_positions_A": [[6.24, 0.17, 7.06], [0.04, 6.31, 7.06], [4.46, 9.05, 6.95], [1.82, 2.92, 6.95], [0.23, 8.56, 6.8], [6.05, 2.43, 6.81], [4.51, 11.07, 6.79], [1.76, 4.94, 6.79], [4.14, 7.05, 6.95], [2.14, 0.91, 6.95], [0.96, 11.14, 8.5], [5.32, 5.01, 8.51], [3.13, 11.89, 8.58], [3.15, 5.76, 8.58], [1.12, 9.03, 8.61], [5.15, 2.9, 8.61], [3.18, 9.42, 8.65], [3.09, 3.29, 8.65], [1.16, 6.92, 8.85], [5.11, 0.79, 8.85], [2.01, 0.81, 10.3], [4.27, 6.94, 10.3], [2.07, 2.88, 10.47], [4.2, 9.01, 10.47], [6.27, 5.73, 10.5], [0.0, 11.86, 10.5], [6.24, 3.22, 10.43], [0.04, 9.35, 10.43], [2.17, 4.97, 10.62], [4.1, 11.11, 10.62], [3.14, 0.06, 12.27], [3.14, 6.19, 12.27], [1.05, 9.01, 12.27], [5.23, 2.88, 12.27], [3.14, 8.61, 12.27], [3.14, 2.48, 12.27], [1.22, 11.11, 12.27], [5.06, 4.98, 12.27], [0.86, 6.93, 12.27], [5.41, 0.8, 12.27], [4.1, 11.11, 13.93], [2.18, 4.98, 13.93], [6.28, 11.89, 14.08], [6.28, 5.76, 14.08], [4.18, 9.01, 14.08], [2.09, 2.88, 14.08], [6.28, 9.36, 14.08], [6.28, 3.23, 14.08], [4.28, 6.93, 14.24], [2.0, 0.8, 14.24], [5.14, 0.8, 15.74], [1.14, 6.93, 15.74], [3.14, 5.76, 15.9], [3.14, 11.89, 15.9], [5.23, 2.88, 15.9], [1.05, 9.01, 15.9], [3.14, 3.23, 15.9], [3.14, 9.36, 15.9], [5.32, 4.98, 16.05], [0.96, 11.11, 16.05], [6.28, 0.06, 17.71], [6.28, 6.19, 17.71], [4.18, 9.01, 17.71], [2.09, 2.88, 17.71], [6.28, 8.61, 17.71], [6.28, 2.48, 17.71], [4.36, 11.11, 17.71], [1.92, 4.98, 17.71], [4.0, 6.93, 17.71], [2.28, 0.8, 17.71], [0.96, 11.11, 19.37], [5.32, 4.98, 19.37], [3.14, 11.89, 19.52], [3.14, 5.76, 19.52], [1.05, 9.01, 19.52], [5.23, 2.88, 19.52], [3.14, 9.36, 19.52], [3.14, 3.23, 19.52], [1.14, 6.93, 19.68], [5.14, 0.8, 19.68], [2.0, 0.8, 21.17], [4.28, 6.93, 21.17], [0.0, 5.76, 21.33], [0.0, 11.89, 21.33], [2.09, 2.88, 21.33], [4.18, 9.01, 21.33], [0.0, 3.23, 21.33], [0.0, 9.36, 21.33], [2.18, 4.98, 21.48], [4.1, 11.11, 21.48], [3.14, 0.09, 23.09], [3.14, 6.21, 23.09], [1.04, 9.02, 23.18], [5.23, 2.9, 23.21], [3.14, 8.61, 23.14], [3.12, 2.49, 23.15], [1.22, 11.11, 23.14], [5.08, 4.98, 23.16], [0.85, 6.95, 23.13], [5.43, 0.84, 23.13], [4.15, 11.13, 24.69], [2.13, 5.0, 24.7], [6.25, 11.88, 24.9], [0.04, 5.76, 24.94], [4.17, 8.98, 24.98], [2.06, 2.86, 24.97], [6.26, 9.32, 25.0], [6.23, 3.21, 25.12], [4.3, 6.88, 25.07], [2.02, 0.76, 25.11], [5.13, 0.65, 26.77], [1.29, 6.88, 26.63], [3.24, 5.64, 26.55], [3.13, 11.74, 26.55], [5.2, 2.9, 27.03], [0.94, 9.01, 26.92], [3.31, 3.41, 26.48], [2.91, 9.5, 26.49], [5.47, 5.17, 27.09], [0.84, 11.2, 26.9], [3.9, 9.91, 50.81], [2.12, 2.02, 50.71], [5.68, 11.66, 50.72], [0.75, 9.9, 49.13], [3.89, 0.7, 49.12], [5.46, 2.24, 47.57], [2.33, 11.42, 47.57], [3.89, 3.77, 46.08], [0.75, 0.7, 46.08], [2.32, 2.23, 44.57], [5.46, 11.43, 44.57], [0.75, 3.77, 43.06], [3.89, 0.7, 43.06], [5.46, 2.23, 41.55], [2.32, 11.43, 41.55], [3.89, 9.9, 40.05], [0.75, 0.7, 40.05], [2.32, 2.23, 38.54], [5.46, 11.43, 38.54], [0.75, 3.77, 37.03], [3.89, 0.7, 37.03], [5.46, 2.23, 35.53], [2.32, 11.43, 35.53], [3.89, 9.9, 34.02], [0.75, 0.7, 34.02], [2.31, 2.25, 32.62], [5.49, 11.4, 32.49], [0.72, 9.8, 30.9], [3.75, 0.65, 31.13], [5.48, 2.14, 29.68], [2.47, 11.32, 29.57], [0.22, 0.13, 28.22], [3.9, 3.78, 50.81], [2.12, 8.15, 50.71], [5.68, 5.53, 50.72], [0.75, 3.77, 49.13], [3.89, 6.83, 49.12], [5.46, 8.37, 47.57], [2.33, 5.29, 47.57], [3.89, 9.9, 46.08], [0.75, 6.83, 46.08], [2.32, 8.36, 44.57], [5.46, 5.3, 44.57], [0.75, 9.9, 43.06], [3.89, 6.83, 43.06], [5.46, 8.36, 41.55], [2.32, 5.3, 41.55], [3.89, 3.77, 40.05], [0.75, 6.83, 40.05], [2.32, 8.36, 38.54], [5.46, 5.3, 38.54], [0.75, 9.9, 37.03], [3.89, 6.83, 37.03], [5.46, 8.36, 35.53], [2.32, 5.3, 35.53], [3.89, 3.77, 34.02], [0.75, 6.83, 34.02], [2.31, 8.38, 32.49], [5.41, 5.36, 32.46], [0.75, 3.73, 31.13], [3.7, 6.77, 30.89], [5.44, 8.38, 29.17], [2.39, 4.93, 29.49], [0.37, 6.17, 28.23]], "largest_force_eV_per_A": 0.027}, "notes_on_the_results": {"warnings": ["GaSb's bare levels, and so the dipole, are those of its partly filled plane, and may be far from a real surface's. So may the line-up, where the crystals hardly bond.", "In r²SCAN's narrower gaps the two crystals' bands overlap, so charge that passes between them may make the offsets too small.", "Alone, the slab of GaSb has rearranged, moving an atom of Ga by 1.3 Å. Its bare levels are that slab's, and the work is measured against it."]}, "run_times": ["structure search with the learned potential PET-MAD and D3 (184 atoms): 623 s on 16 vCPUs (AMD EPYC).", "r²SCAN+rVV10 potentials and edges of a bulk crystal in our DFT code, 2 runs (2 to 30 atoms): 4 to 14 s each on 16 vCPUs (AMD EPYC, Intel Xeon).", "HSE06 band edges of a bulk crystal in our DFT code (30 atoms): 16 s on 60 vCPUs (AMD EPYC).", "HSE06 band edges of a bulk crystal in our DFT code (2 atoms): 8 s on 16 vCPUs (AMD EPYC).", "r²SCAN+rVV10 relaxation of a slab in our DFT code, 7 runs (64 to 184 atoms): 100 to 1,105 s each on 16 vCPUs (AMD EPYC).", "r²SCAN+rVV10 single point of a slab in our DFT code, 7 runs (64 to 184 atoms): 60 to 604 s each on 16 vCPUs (AMD EPYC)."]}